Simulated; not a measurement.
{"formula": "YNi4Zn", "space_group": "Cmmm", "property": "Bader charges", "method": {"name": "r²SCAN, with Bader's analysis of the density", "program": "our DFT code", "known_error": "In our tests on over 100 crystals, our DFT code's and VASP's mean charges of an element differed by 0.01 e in the median, and by about 0.3 e at most, in perchlorates, where our DFT code's match a calculation with all the electrons."}, "notes": ["A Bader charge is not an oxidation state: in a salt it's usually smaller, and in an alloy it also counts how the atoms share the space.", "Our own script averages the atoms' charges, and gives any maximum of the density on a bond between two like atoms of a non-metal or metalloid to those atoms.", "Electrons between the atoms, as in an electride, count as an atom's unless the density has a maximum there."], "values": {"mean_charges_e": {"Y": 1.72, "Ni": -0.42, "Zn": -0.03}, "mean_basin_volumes_Å3": {"Y": 14.4, "Ni": 13.6, "Zn": 13.5}}, "structure": {"cell": {"a": 4.877, "b": 8.489, "c": 3.973}, "sites": [["Y", "2a", 0, 0, 0], ["Ni", "4f", 0.25, 0.25, 0.5], ["Ni", "4i", 0, 0.3245, 0], ["Zn", "2c", 0.5, 0, 0.5]], "relaxed_in": "r²SCAN", "starting_structure": "a guess, made by putting other elements into another crystal's structure, and relaxing or resizing it with learned potentials"}, "ground_state": {"method": "r²SCAN", "program": "our DFT code", "energy_above_hull_meV_per_atom": 0, "magnetic_order": "none"}, "run_times": {"this_property": ["Our DFT code, r²SCAN single point with Bader charges (6 atoms, 1,100 k-points): 30 s on 4 vCPUs (AMD EPYC)."]}}